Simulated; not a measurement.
{"formula": "CmAlH6", "space_group": "R-3m", "property": "orbital make-up of the electronic states", "method": {"name": "r²SCAN, with Löwdin's projections of the states", "program": "our DFT code", "known_error": "In our tests on 61 crystals, our DFT code and VASP agreed within 0.05 eV on a centre and 1 point on a share nine times in ten, but another choice of orbitals often changes a share by 10 to 60% of itself, and typically moves a centre by 0.1 eV, or by 0.3 for an early metal's d and 0.7 for a metal's p."}, "notes": ["Our DFT code projects the states on free atoms' orbitals, made orthogonal by Löwdin's method, and our own script averages over energy, so counts and shares are approximate.", "A shell's centre is the mean energy of the middle 80% of its filled states, over all its element's atoms, and its marks are the means around their 10% and 90% points. Its count includes its share of the bonds, so a formally empty shell has one too.", "Energies are from the valence-band top, and states are counted down to −12 eV, or −17 for Cm 6d and Al 3p. A shell may have gaps between its marks, so its centre is a mean and needn't be a level. Weight in a distant band can pull a mark far out, and the centre too.", "In reality the 5f states of Cm are much changed by spin–orbit coupling and by correlation, which are left out, so their figures are only a rough guide.", "The shares of the highest filled and the lowest empty state are means over any states that are degenerate with them. Those within 0.3 eV can differ, since a flatter band nearby can outweigh that state.", "The rest of the states lies in shells that aren't named, such as most elements' outer s, or in no orbital, as between the atoms. Most metals' empty p shells aren't projected on, so their neighbours' counts and shares take in part of that weight.", "The d shell of Cm is wide enough to take in part of the neighbours' states, so its weight in the filled states can be too high.", "The remaining notes are on the crystal's structure and ground state.", "Nearly all the compounds of Cm from which the hull is built are copies of like elements' compounds, so a missing competing phase is likelier than usual.", "The gap in r²SCAN is typically 20 to 30% too narrow, by our tests.", "With spin–orbit coupling a gap in r²SCAN is usually too narrow, so it needn't be nearer the real one than the gap without.", "r²SCAN can choose the wrong magnetic order, or give one to a crystal that really has none."], "values": {"filled_shells": {"Cm 6d": {"electrons_per_atom": 2.0, "centre_eV": -3.18, "lower_mark_eV": -6.1, "upper_mark_eV": -0.8}, "Cm 5f": {"electrons_per_atom": 7.2, "centre_eV": -2.14, "lower_mark_eV": -2.7, "upper_mark_eV": -1.3}, "Al 3p": {"electrons_per_atom": 1.7, "centre_eV": -3.68, "lower_mark_eV": -5.6, "upper_mark_eV": -1.5}, "H 1s": {"electrons_per_atom": 1.1, "centre_eV": -3.13, "lower_mark_eV": -6.6, "upper_mark_eV": -0.6}}, "shares_within_0.3_eV_of_the_valence_band_top_percent": {"H 1s": 65, "Cm 5f": 20, "Cm 6d": 10, "Al 3p": 2, "the rest": 3}, "shares_within_0.3_eV_of_the_conduction_band_bottom_percent": {"Cm 5f": 65, "Cm 6d": 19, "Al 3p": 4, "H 1s": 2, "the rest": 10}, "shares_of_the_highest_filled_state_percent": {"H 1s": 70, "Cm 5f": 20, "Cm 6d": 5, "Al 3p": 2, "the rest": 3}, "shares_of_the_lowest_empty_state_percent": {"Cm 6d": 61, "H 1s": 2, "the rest": 37}}, "structure": {"cell": {"a": 6.339, "c": 6.102}, "sites": [["Cm", "3a", 0, 0, 0], ["Al", "3b", 0, 0, 0.5], ["H", "18h", 0.1205, 0.8795, 0.6791]], "relaxed_in": "r²SCAN", "starting_structure": "a guess, made by putting other elements into another crystal's structure, with its cell estimated from like compounds, by learned potentials and a fit to DFT's volumes"}, "ground_state": {"method": "r²SCAN", "program": "our DFT code", "energy_above_hull_meV_per_atom": 4, "magnetic_order": "antiferromagnetic"}, "run_times": {"this_property": ["Our DFT code, r²SCAN single point with density of states (16 atoms, 5×5×5 k-mesh, 11×11×11 k-mesh for the density of states, spin-polarised): 9 s on 16 vCPUs (Intel Xeon)."]}}